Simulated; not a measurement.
{"formula": "La3Y13O24", "space_group": "P1", "property": "band gap", "method": {"name": "HSE06, without phonons or spin–orbit coupling, but for the values that name the coupling", "program": "dft"}, "notes": ["HSE06's band edges were sought on its k-mesh, at points where the ground state's bands lie at or near their edges, and where its own levels pointed to a narrower gap. So a place that symmetry doesn't fix is usually taken from those bands, and is only rough.", "Coordinates of k are in the reciprocal axes of the conventional cell."], "structure": {"cell": {"a": 9.263, "b": 9.329, "c": 9.332, "alpha": 109.59, "beta": 109.28, "gamma": 109.35}, "sites": [["La", "1a", 0, 0, 0], ["La", "1a", 0.0277, 0.2178, 0.7434], ["La", "1a", 0.8031, 0.5248, 0.7754], ["Y", "1a", 0.0298, 0.7141, 0.2499], ["Y", "1a", 0.0654, 0.5035, 0.5595], ["Y", "1a", 0.251, 0.4723, 0.2846], ["Y", "1a", 0.2784, 0.2477, 0.5244], ["Y", "1a", 0.2828, 0.7508, 0.0289], ["Y", "1a", 0.315, 0.0319, 0.7738], ["Y", "1a", 0.4907, 0.9922, 0.4887], ["Y", "1a", 0.5254, 0.7843, 0.8089], ["Y", "1a", 0.5292, 0.2795, 0.3062], ["Y", "1a", 0.5603, 0.4986, 0.061], ["Y", "1a", 0.7414, 0.9621, 0.2731], ["Y", "1a", 0.7752, 0.7443, 0.5192], ["Y", "1a", 0.777, 0.2506, 0.036], ["O", "1a", 0.0053, 0.2168, 0.4729], ["O", "1a", 0.0113, 0.491, 0.3025], ["O", "1a", 0.0199, 0.2714, 0.0092], ["O", "1a", 0.0481, 0.9669, 0.7537], ["O", "1a", 0.0521, 0.4916, 0.7968], ["O", "1a", 0.0568, 0.7879, 0.05], ["O", "1a", 0.2348, 0.9761, 0.4935], ["O", "1a", 0.2585, 0.221, 0.2672], ["O", "1a", 0.2725, 0.7852, 0.7898], ["O", "1a", 0.2908, 0.716, 0.2663], ["O", "1a", 0.3218, 0.2912, 0.7936], ["O", "1a", 0.3216, 0.5208, 0.5624], ["O", "1a", 0.5067, 0.7047, 0.0151], ["O", "1a", 0.5075, 0.5187, 0.2849], ["O", "1a", 0.5156, 0.0172, 0.2525], ["O", "1a", 0.5337, 0.2354, 0.0565], ["O", "1a", 0.5392, 0.2655, 0.5557], ["O", "1a", 0.5539, 0.0152, 0.757], ["O", "1a", 0.7268, 0.7386, 0.744], ["O", "1a", 0.7357, 0.9749, 0.5239], ["O", "1a", 0.7688, 0.4758, 0.9984], ["O", "1a", 0.7748, 0.0185, 0.0664], ["O", "1a", 0.8069, 0.5049, 0.5045], ["O", "1a", 0.8188, 0.7588, 0.2952]], "relaxed_in": "r²SCAN", "starting_structure": "a guess, made by putting other elements into another crystal's structure, and relaxing or resizing it with learned potentials"}, "values": {"band_gap_eV": 5.34, "gap_type": "indirect", "valence_top_at": "near k = (−0.15, 0.33, 0.39)", "conduction_bottom_at": "Γ", "least_direct_gap_eV": 5.42, "least_direct_gap_at": "Γ", "band_gap_with_spin_orbit_eV": 5.31}, "ground_state": {"method": "r²SCAN", "program": "dft", "energy_above_hull_meV_per_atom": 16, "band_gap_eV": 4.32, "magnetic_order": "none"}, "notes_on_the_results": {"notes": ["The gap with spin–orbit coupling is HSE06's, less the 0.03 eV that the coupling takes from the gap in r²SCAN on this structure."], "on_the_method": {"known_error": "In our tests on crystals other than halides to which it gave 4 to 6 eV, HSE06 missed 14 measured band gaps by 0.4 eV on average, nearly always too narrow, and 28 edges of absorption by as much, either way."}}, "run_times": {"this_property": ["HSE06 single point with band energies (40 atoms, 2×2×2 k-mesh, bands at 1 k-point): 39 s on 32 vCPUs (AMD EPYC).", "r²SCAN+SOC single point with band energies (40 atoms, 3×3×3 k-mesh, with a search for the band edges over many further k-points): 5.4 min on 16 vCPUs (AMD EPYC).", "Together these used 1.8 vCPU-hours.", "Of these, the runs added for a study of the band edges with spin–orbit coupling (methods run: r²SCAN+SOC) used 86 vCPU-minutes.", "A calculation may also rest on runs that weren't added for it."]}}